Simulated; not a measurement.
{"material": "amorphous Ge₃₆Sb₁₉Te₄₅", "family": "chalcogenide glasses", "design": {"Ge": 36, "As": 0, "Sb": 19, "Si": 0, "Ga": 0, "chalcogens": {"Te": 100}}, "nominal_atomic_percent": {"Ge": 36, "Sb": 19, "Te": 45.0}, "method": "One small cell of this glass, which a learned potential quenched from the melt. r²SCAN-D3 in the DFT code relaxed the atoms without spin, in a cell whose volume the potential had set, and HSE06 was run on the result. A gap lies between a cell's highest filled and lowest empty levels at Γ. The gap without tail states leaves about four orbitals per hundred atoms out of each band. The formation energy is from the elements' crystals, with no correction. The quench is many orders of magnitude faster than any real melt's, and the glass has no hydrogen or pores, so a deposited film may be denser or lighter. This composition may crystallise or unmix when it is really melted. In tests r²SCAN-D3 lowered the potential's resting cells by 20 to 75 meV/atom, so the potential's structures are approximate.", "check_against_measurements": "None of these values has been checked against measurements.", "atoms_in_the_cell": {"Ge": 30, "Sb": 16, "Te": 37}, "shows_crystalline_order": false, "formation_energy_ev_per_atom": 0.056, "r2scan_gap_ev": 0.413, "r2scan_gap_without_tail_states_ev": 0.959, "hse06_gap_ev": 0.531, "hse06_gap_without_tail_states_ev": 1.202, "relaxation": {"converged": true, "steps": 11, "energy_change_ev": -1.973, "largest_force_left_ev_per_angstrom": 0.041}, "structure_from_the_learned_potential": {"cubic_cell_side_angstrom": 13.787, "positions_angstrom": {"Ge": [[5.246, 1.106, 5.811], [10.134, 9.446, 10.302], [11.822, 2.871, 3.495], [10.394, 11.243, 3.402], [4.631, 3.807, 8.673], [0.961, 10.154, 4.308], [4.902, 2.296, 11.923], [9.809, 9.171, 12.754], [0.218, 5.458, 11.589], [11.031, 3.034, 11.768], [7.744, 4.112, 6.989], [3.681, 4.37, 12.713], [8.644, 13.257, 9.63], [7.099, 2.892, 10.866], [4.873, 12.032, 11.693], [7.225, 11.523, 10.961], [1.583, 10.546, 0.295], [5.509, 9.482, 7.608], [7.51, 5.41, 10.866], [7.112, 4.436, 4.606], [3.562, 8.031, 11.665], [3.733, 12.576, 5.321], [9.022, 5.193, 3.238], [6.183, 2.302, 3.768], [9.27, 6.756, 13.553], [8.14, 11.37, 4.431], [1.312, 1.317, 12.351], [3.565, 5.218, 2.661], [13.782, 13.61, 3.385], [0.251, 9.571, 10.367]], "Sb": [[10.15, 5.144, 10.213], [11.344, 5.254, 4.604], [0.959, 5.723, 3.574], [8.734, 3.72, 0.992], [11.354, 8.768, 2.99], [0.029, 8.905, 6.693], [3.15, 12.239, 9.547], [12.031, 12.494, 5.084], [0.854, 2.158, 7.133], [5.384, 9.206, 3.421], [10.341, 12.469, 1.03], [10.248, 1.006, 4.891], [1.697, 6.539, 6.273], [10.403, 4.356, 7.322], [11.898, 13.031, 11.671], [11.612, 3.444, 0.7]], "Te": [[6.495, 5.994, 8.352], [2.228, 12.373, 2.842], [11.729, 7.516, 9.575], [11.231, 1.675, 7.499], [3.075, 1.622, 10.102], [7.959, 10.897, 13.513], [8.129, 1.205, 2.28], [11.026, 11.755, 9.225], [4.58, 6.318, 0.433], [2.791, 9.315, 9.248], [13.762, 4.93, 7.792], [8.19, 13.148, 6.307], [0.546, 2.316, 4.215], [5.11, 6.151, 4.601], [11.943, 10.202, 0.1], [0.977, 8.045, 12.526], [11.178, 8.396, 5.884], [4.15, 2.692, 2.189], [3.464, 9.701, 5.456], [1.243, 3.909, 13.679], [5.542, 12.168, 7.903], [11.871, 6.227, 0.211], [3.496, 3.191, 6.268], [8.678, 7.717, 2.328], [1.22, 8.309, 2.422], [13.02, 1.734, 10.561], [1.491, 12.898, 6.865], [4.905, 0.199, 13.445], [0.855, 12.026, 11.686], [7.412, 9.075, 5.5], [7.543, 9.134, 9.858], [12.809, 0.331, 1.005], [6.855, 1.947, 8.303], [6.063, 12.009, 2.976], [2.863, 5.475, 10.401], [4.246, 10.189, 13.496], [9.006, 1.211, 11.84]]}}, "structure_relaxed_by_dft": {"cubic_cell_side_angstrom": 13.787, "positions_angstrom": {"Ge": [[5.121, 1.019, 5.836], [9.815, 9.256, 10.461], [11.68, 2.825, 3.295], [10.504, 11.074, 3.339], [4.628, 3.69, 8.693], [0.676, 10.65, 4.776], [4.996, 2.321, 11.835], [9.69, 9.04, 12.884], [0.322, 5.582, 11.551], [10.826, 2.719, 11.538], [7.866, 4.038, 6.981], [3.778, 4.454, 12.584], [8.422, 13.021, 9.798], [7.229, 2.853, 10.698], [4.73, 12.042, 11.758], [7.102, 11.388, 11.254], [1.503, 10.871, 0.679], [5.509, 9.462, 7.478], [7.694, 5.411, 10.86], [7.141, 4.387, 4.593], [3.711, 8.078, 11.821], [3.78, 12.684, 4.911], [9.021, 5.179, 3.19], [6.207, 2.22, 3.786], [9.269, 6.712, 13.613], [8.318, 11.283, 4.513], [1.368, 1.323, 12.512], [3.594, 5.299, 2.531], [0.072, 13.561, 3.472], [0.401, 9.544, 10.435]], "Sb": [[10.361, 5.054, 10.278], [11.445, 5.233, 4.286], [0.95, 5.918, 3.52], [8.544, 3.826, 0.886], [11.455, 8.54, 3.04], [0.146, 8.996, 6.856], [3.246, 12.244, 9.44], [11.929, 12.386, 5.108], [0.678, 2.272, 6.897], [5.529, 9.176, 3.471], [10.295, 12.362, 0.988], [10.169, 1.072, 4.8], [1.771, 6.65, 6.218], [10.531, 4.571, 7.301], [12.069, 12.75, 11.926], [11.365, 3.396, 0.493]], "Te": [[6.579, 5.886, 8.332], [2.392, 12.959, 2.393], [11.486, 7.677, 9.404], [11.264, 1.846, 7.4], [2.998, 1.684, 10.209], [7.727, 10.518, 13.723], [8.151, 1.307, 2.162], [10.802, 11.557, 9.554], [4.744, 6.398, 0.315], [2.91, 9.336, 9.304], [13.776, 4.993, 7.688], [8.619, 12.845, 6.507], [0.495, 2.474, 3.944], [5.212, 6.15, 4.447], [11.906, 10.201, 13.738], [1.081, 8.044, 12.658], [11.282, 8.634, 5.919], [4.149, 2.732, 2.263], [3.501, 9.886, 5.34], [1.357, 3.994, 13.603], [5.663, 12.142, 7.853], [11.897, 6.192, 0.181], [3.497, 3.222, 6.245], [8.566, 7.653, 2.357], [0.797, 8.694, 2.808], [13.114, 1.579, 10.66], [1.546, 12.921, 6.491], [4.794, 0.283, 13.459], [1.014, 11.982, 11.772], [7.589, 8.984, 5.63], [7.208, 9.025, 10.016], [12.728, 0.192, 1.041], [6.777, 1.823, 8.149], [6.25, 11.973, 3.059], [2.931, 5.578, 10.295], [4.112, 10.318, 13.744], [8.656, 0.93, 11.959]]}}, "run_times": ["a learned potential's quench at 0.5 K/ps in LAMMPS, 4 melts to a run, 4 runs (400 atoms): 6,710 to 6,941 s each on 4 vCPUs (AMD EPYC).", "a learned potential's quench of 6 small cells in LAMMPS (83 atoms): 172 s on 4 vCPUs (AMD EPYC).", "r²SCAN-D3 relaxation, 6 runs (77 to 83 atoms): 175 to 499 s each on 16 vCPUs (Intel Xeon).", "r²SCAN-D3 single point, 6 runs (77 to 83 atoms): 14 to 25 s each on 16 vCPUs (Intel Xeon).", "HSE06 single point, 6 runs (77 to 83 atoms): 44 to 78 s each on 16 vCPUs (Intel Xeon)."]}